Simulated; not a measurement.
{"material": "Pnma ScAlO₃(100) on P3₁21 AlAsO₄(01-12)", "family": "junctions of semiconductors and insulators", "design": {"substrate": "AlAsO4", "film": "ScAlO3", "fit": 1}, "method": "One abrupt interface between two stoichiometric slabs in vacuum, at 0 K, with the film strained to the substrate. Indices are on the axes of each space group's standard setting. Each crystal was relaxed beforehand in r²SCAN+rVV10 in VASP. The learned potential PET-MAD ranked its faces and endings, and with D3 chose the arrangement, and but for magnetic metals and some other magnets set the film's thinning and inner displacements and each slab's far face, which DFT holds as they are. r²SCAN+rVV10 in our DFT code (PAW, 480 eV, dipole correction) relaxed up to 6 Å on each side of the interface, and the same atoms of each slab alone, for up to three pairs of endings. The values are those of the pair with the highest work of separation less the cost of its two cuts, which is the potential's less what the bare slabs gain in DFT. Band edges are those of the unstrained bulk crystals in HSE06, plus any spin–orbit shift from r²SCAN in VASP, lined up by the atoms' potentials in each slab's middle, and followed to the interface along any field there.", "check_against_measurements": {"summary": "The valence offsets were compared with published measurements on 103 pairs, whatever face was measured, and the conduction offsets on 40, many of them derived from measured gaps. They were 0.91 and 0.93 eV off (root mean square). Half of the valence offsets were within 0.38 eV, but 19 missed by over 1 eV, and the worst by 3.9 eV. Sorted afterwards, those with a face that is said to be made neutral by a partly filled plane, or with a warning of a field, did no better than predicting no change, and those with a gap of over 6 eV were about 1.2 eV off. The work and the dipole are unchecked. About a fifth of the library was added after this comparison: most of its magnets, ordered alloys and semimetals, every crystal of over 24 atoms, and those with Pr, Nd or a noble gas.", "properties": {"valence offset": {"bar": "missed, with a mean error in a change of 0.92 eV, against a bar of 0.35 and 1.76 for predicting no change", "least_change_taken_as_resolved": "0.95 eV"}, "conduction offset": {"bar": "missed, with a mean error in a change of 0.70 eV, against a bar of 0.35 and 1.42 for predicting no change", "least_change_taken_as_resolved": "0.95 eV"}}}, "warnings": ["Nothing tests how far the two crystals would react in time, or whether this interface could be grown. Other faces, endings or oxygen contents can give very different values."], "caution": "Some of these results are doubtful; see the notes after them.", "substrate": {"formula": "AlAsO4", "space_group": "P3_121", "lattice_lengths_A": [4.959, 4.959, 11.207], "face": "(01-12)", "cells_in_the_ending": 1, "outer_planes_before_relaxing": "O₂, AlAsO₂ at 0.9 Å, AlAsO₄ at 1.4 Å, AlAsO₂ at 1.8 Å", "on_the_relaxed_bare_face": "each element's outermost atom lies at a depth of 0.0 Å for O, 1.2 Å for As and 1.6 Å for Al", "hse06_gap_eV": 6.23, "r2scan_rvv10_gap_without_spin_orbit_coupling_eV": 4.91, "spin_orbit_coupling_included": true, "bare_ionisation_energy_eV": 10.84, "bare_electron_affinity_eV": 4.61}, "film": {"formula": "ScAlO3", "space_group": "Pnma", "lattice_lengths_A": [5.224, 7.183, 4.926], "face": "(100)", "cells_in_the_ending": 1, "outer_planes_before_relaxing": "O₂, ScO at 0.7 Å, Al₂O at 1.1 Å, Sc at 1.4 Å", "on_the_relaxed_bare_face": "each element's outermost atom lies at a depth of 0.0 Å for O, 0.6 Å for Sc and 0.9 Å for Al", "note": "The lattice lengths are the unstrained crystal's, and the bare levels the strained film's.", "hse06_gap_eV": 6.54, "r2scan_rvv10_gap_without_spin_orbit_coupling_eV": 5.15, "spin_orbit_coupling_included": false, "bare_ionisation_energy_eV": 7.94, "bare_electron_affinity_eV": 1.4}, "fit": "2 cells of ScAlO₃(100) on 1 of AlAsO₄(01-12), with [001] along [2-1-10], in 70.0 Å² and 248 atoms; the film is strained by +0.7% and −1.7% in the plane and +0.5% along its normal", "values": {"valence_offset_eV": -0.27, "conduction_offset_eV": 0.04, "work_of_separation_J_per_m2": 1.89, "shortest_distance_across_A": 1.84, "interface_dipole_eV": -3.17, "alignment": "between types I and II, as the two conduction edges are nearly level"}, "standard_errors": {}, "definitions": {"valence_offset_eV": "The film's valence edge less the substrate's.", "conduction_offset_eV": "The film's conduction edge less the substrate's.", "work_of_separation_J_per_m2": "The energy to part the interface into two relaxed slabs, with the film still strained.", "shortest_distance_across_A": "The shortest distance between an atom of the substrate and one of the film.", "interface_dipole_eV": "How far joining raises the film's levels against the substrate's, from where a common vacuum level puts them."}, "search": ["the learned potential PET-MAD, with D3's dispersion, relaxed 32 placings, and has a work of separation of 1.90 J/m² for this one", "AlAsO₄ ends, before relaxing and in one cell of its face, in O₂, AlAsO₂ at 0.9 Å, AlAsO₄ at 1.4 Å, AlAsO₂ at 1.8 Å", "ScAlO₃ ends, before relaxing and in one cell of its face, in O₂, ScO at 0.7 Å, Al₂O at 1.1 Å, Sc at 1.4 Å"], "other_endings": [], "bonding": "shortest distance across 1.84 Å (Al–O, the film's atom first); contacts within 1.17 times their covalent radii and 0.7 Å of both atoms' shortest: Al–O 2.9 per nm² at 1.84–1.94 Å, O–Al 5.7 per nm² at 1.85–2.00 Å, Sc–O 4.3 per nm² at 2.01–2.25 Å, O–As 1.4 per nm² at 2.02 Å", "structure": {"cell_A": [[4.959, 0.0, 0.0], [0.0, 14.119, 0.0], [0.0, 0.0, 51.2]], "symbols": "O O O O Al As O O Al As O O As Al O O O O O O O O Al As O O Al As O O As Al O O O O O O O O Al As O O Al As O O As Al O O O O O O O O Al As O O Al As O O As Al O O O O O O O O Al As O O Al As O O As Al O O O O O O O O Al As O O Al As O O As Al O O O O O O Sc O Al Al O Sc O O O O Sc O Al Al O Sc O O O O Sc O Al Al O Sc O O O O Sc O Al Al O Sc O O O O Sc O Al Al O Sc O O O O Sc O Al Al O Sc O O O O Sc O Al Al O Sc O O O O Sc O Al Al O Sc O O O O Sc O Al Al O Sc O O O O Sc O Al Al O Sc O O O O Sc O Al Al O Sc O O O O Sc O Al Al O Sc O O O O Sc O Al Al O Sc O O O O Sc O Al Al O Sc O O", "substrate_atoms": 108, "positions_from_the_learned_potential_A": [[2.09, 3.02, 7.22], [3.46, 9.32, 6.75], [4.76, 0.7, 7.66], [1.51, 7.55, 7.67], [1.63, 11.78, 8.94], [3.17, 4.16, 8.05], [4.28, 5.43, 7.65], [2.53, 13.11, 8.2], [0.73, 2.21, 8.14], [2.61, 8.8, 8.03], [1.95, 4.91, 8.92], [0.01, 12.18, 8.51], [4.09, 13.6, 8.61], [0.78, 6.21, 8.51], [1.78, 10.09, 8.84], [4.28, 3.1, 8.75], [3.57, 8.3, 9.38], [1.46, 1.61, 9.61], [3.97, 13.97, 10.27], [0.97, 6.86, 10.16], [1.8, 12.07, 10.9], [4.24, 5.04, 11.07], [3.61, 8.93, 10.99], [1.12, 1.99, 11.2], [1.93, 3.4, 11.58], [4.55, 10.47, 11.31], [2.82, 13.52, 11.5], [0.22, 6.35, 11.55], [4.49, 2.2, 11.64], [2.07, 9.42, 11.7], [1.11, 10.76, 11.93], [3.6, 3.69, 11.94], [4.24, 7.65, 12.01], [1.72, 0.65, 12.02], [1.24, 5.97, 12.84], [3.72, 13.05, 12.92], [1.24, 11.16, 13.56], [3.72, 4.12, 13.64], [4.2, 9.44, 14.46], [1.76, 2.45, 14.47], [1.12, 6.4, 14.54], [3.59, 13.46, 14.55], [4.44, 0.77, 14.84], [2.0, 7.89, 14.87], [0.24, 10.8, 14.94], [2.73, 3.74, 14.94], [2.0, 13.72, 15.02], [4.44, 6.72, 15.04], [3.59, 8.15, 15.34], [1.12, 1.08, 15.35], [1.76, 5.04, 15.41], [4.2, 12.16, 15.43], [3.72, 3.36, 16.25], [1.24, 10.44, 16.33], [3.72, 8.55, 16.97], [1.24, 1.51, 17.04], [1.72, 6.83, 17.87], [4.24, 13.95, 17.88], [3.6, 3.79, 17.95], [1.11, 10.84, 17.96], [1.96, 12.27, 18.25], [4.48, 5.27, 18.27], [2.72, 8.19, 18.35], [0.25, 1.13, 18.35], [4.48, 11.1, 18.43], [1.96, 4.1, 18.45], [1.11, 5.53, 18.75], [3.6, 12.59, 18.76], [4.24, 2.42, 18.82], [1.72, 9.55, 18.84], [1.24, 0.75, 19.66], [3.72, 7.83, 19.73], [1.24, 5.94, 20.38], [3.72, 13.02, 20.45], [4.15, 4.23, 21.27], [1.87, 11.33, 21.28], [1.09, 1.21, 21.33], [3.64, 8.21, 21.37], [4.5, 9.64, 21.63], [1.97, 2.69, 21.68], [0.27, 5.52, 21.78], [2.72, 12.7, 21.78], [2.09, 8.52, 21.92], [4.36, 1.47, 21.66], [3.58, 2.89, 22.1], [1.17, 10.0, 22.12], [1.63, 13.91, 22.15], [4.28, 6.93, 22.21], [3.55, 12.48, 23.21], [1.21, 5.04, 23.18], [3.92, 3.14, 23.72], [1.01, 10.65, 23.77], [1.94, 1.46, 24.43], [4.62, 8.47, 24.59], [3.27, 12.93, 24.96], [1.63, 5.45, 24.74], [2.62, 6.79, 24.62], [4.2, 0.43, 24.83], [3.4, 2.24, 25.16], [0.01, 10.06, 24.95], [0.27, 5.82, 25.72], [1.48, 13.2, 25.34], [0.83, 0.72, 25.44], [3.91, 7.28, 25.75], [3.65, 11.09, 25.34], [2.34, 4.11, 25.54], [0.92, 10.04, 26.4], [0.25, 2.35, 26.03], [1.64, 9.41, 44.45], [1.64, 12.62, 44.45], [2.29, 7.49, 43.85], [4.38, 11.02, 43.94], [0.07, 12.67, 43.5], [0.07, 9.37, 43.5], [0.31, 7.49, 43.54], [2.44, 11.02, 43.44], [3.43, 8.84, 42.61], [3.43, 6.14, 42.61], [0.88, 9.65, 41.92], [0.88, 12.38, 41.92], [4.77, 7.49, 41.36], [3.05, 11.02, 41.26], [2.45, 12.76, 41.0], [2.45, 9.28, 41.0], [1.86, 7.49, 40.82], [0.04, 11.02, 40.58], [3.95, 8.82, 39.96], [3.96, 6.15, 39.96], [1.49, 9.68, 39.38], [1.49, 12.35, 39.38], [2.53, 7.49, 38.74], [4.32, 11.02, 38.59], [4.92, 12.78, 38.36], [4.92, 9.25, 38.36], [0.55, 7.49, 38.14], [2.34, 11.02, 37.99], [3.38, 8.82, 37.34], [3.38, 6.15, 37.34], [0.9, 9.68, 36.76], [0.9, 12.35, 36.76], [4.82, 7.49, 36.11], [3.03, 11.02, 35.96], [2.44, 12.78, 35.74], [2.44, 9.25, 35.74], [1.84, 7.49, 35.51], [0.05, 11.02, 35.36], [3.97, 8.82, 34.72], [3.97, 6.15, 34.72], [1.49, 9.68, 34.13], [1.49, 12.35, 34.13], [2.53, 7.49, 33.48], [4.32, 11.02, 33.34], [4.92, 12.78, 33.11], [4.92, 9.25, 33.11], [0.55, 7.49, 32.88], [2.34, 11.02, 32.74], [3.38, 8.82, 32.09], [3.38, 6.15, 32.09], [0.93, 9.68, 31.53], [0.9, 12.36, 31.48], [4.83, 7.48, 30.89], [3.03, 11.04, 30.73], [2.43, 12.78, 30.47], [2.46, 9.26, 30.5], [1.85, 7.49, 30.31], [0.06, 10.96, 30.16], [4.04, 8.86, 29.56], [4.0, 6.12, 29.57], [1.57, 9.68, 28.88], [1.55, 12.38, 28.72], [2.45, 7.58, 28.3], [4.37, 11.0, 28.19], [4.88, 12.79, 27.98], [0.0, 9.22, 27.92], [0.57, 7.52, 27.64], [2.57, 10.91, 27.31], [3.43, 8.81, 26.94], [3.27, 6.19, 27.1], [1.64, 2.36, 44.45], [1.64, 5.56, 44.45], [2.29, 0.43, 43.85], [4.38, 3.96, 43.94], [0.07, 5.61, 43.5], [0.07, 2.31, 43.5], [0.31, 0.43, 43.54], [2.44, 3.96, 43.44], [3.43, 1.78, 42.61], [3.43, 13.2, 42.61], [0.88, 2.59, 41.92], [0.88, 5.32, 41.92], [4.77, 0.43, 41.36], [3.05, 3.96, 41.26], [2.45, 5.7, 41.0], [2.45, 2.22, 41.0], [1.86, 0.43, 40.82], [0.04, 3.96, 40.58], [3.95, 1.76, 39.96], [3.96, 13.21, 39.96], [1.49, 2.62, 39.38], [1.49, 5.29, 39.38], [2.53, 0.43, 38.74], [4.32, 3.96, 38.59], [4.92, 5.72, 38.36], [4.92, 2.19, 38.36], [0.55, 0.43, 38.14], [2.34, 3.96, 37.99], [3.38, 1.76, 37.34], [3.38, 13.21, 37.34], [0.9, 2.62, 36.76], [0.9, 5.29, 36.76], [4.82, 0.43, 36.11], [3.03, 3.96, 35.96], [2.44, 5.72, 35.74], [2.44, 2.19, 35.74], [1.84, 0.43, 35.51], [0.05, 3.96, 35.36], [3.97, 1.76, 34.72], [3.97, 13.21, 34.72], [1.49, 2.62, 34.13], [1.49, 5.29, 34.13], [2.53, 0.43, 33.48], [4.32, 3.96, 33.34], [4.92, 5.72, 33.11], [4.92, 2.19, 33.11], [0.55, 0.43, 32.88], [2.34, 3.96, 32.74], [3.38, 1.76, 32.09], [3.38, 13.21, 32.09], [0.88, 2.59, 31.48], [0.92, 5.28, 31.52], [4.81, 0.47, 30.88], [3.01, 3.94, 30.67], [2.44, 5.73, 30.5], [2.39, 2.19, 30.44], [1.81, 0.41, 30.2], [0.06, 3.98, 30.09], [3.93, 1.74, 29.42], [3.99, 13.25, 29.49], [1.37, 2.65, 28.86], [1.45, 5.32, 28.86], [2.54, 0.34, 28.18], [4.38, 4.02, 28.0], [4.85, 5.85, 27.93], [4.8, 2.2, 27.82], [0.58, 0.39, 27.43], [2.43, 4.02, 27.56], [3.03, 1.94, 26.97], [3.46, 13.01, 26.89]], "relaxed_positions_A": [[2.09, 3.02, 7.22], [3.46, 9.32, 6.75], [4.76, 0.7, 7.66], [1.51, 7.55, 7.67], [1.63, 11.78, 8.94], [3.17, 4.16, 8.05], [4.28, 5.43, 7.65], [2.53, 13.11, 8.2], [0.73, 2.21, 8.14], [2.61, 8.8, 8.03], [1.95, 4.91, 8.92], [0.01, 12.18, 8.51], [4.09, 13.6, 8.61], [0.78, 6.21, 8.51], [1.78, 10.09, 8.84], [4.28, 3.1, 8.75], [3.57, 8.3, 9.38], [1.46, 1.61, 9.61], [3.97, 13.97, 10.27], [0.97, 6.86, 10.16], [1.8, 12.07, 10.9], [4.24, 5.04, 11.07], [3.61, 8.93, 10.99], [1.12, 1.99, 11.2], [1.93, 3.4, 11.58], [4.55, 10.47, 11.31], [2.82, 13.52, 11.5], [0.22, 6.35, 11.55], [4.49, 2.2, 11.64], [2.07, 9.42, 11.7], [1.11, 10.76, 11.93], [3.6, 3.69, 11.94], [4.24, 7.65, 12.01], [1.72, 0.65, 12.02], [1.24, 5.97, 12.84], [3.72, 13.05, 12.92], [1.24, 11.16, 13.56], [3.72, 4.12, 13.64], [4.2, 9.44, 14.46], [1.76, 2.45, 14.47], [1.12, 6.4, 14.54], [3.59, 13.46, 14.55], [4.44, 0.77, 14.84], [2.0, 7.89, 14.87], [0.24, 10.8, 14.94], [2.73, 3.74, 14.94], [2.0, 13.72, 15.02], [4.44, 6.72, 15.04], [3.59, 8.15, 15.34], [1.12, 1.08, 15.35], [1.76, 5.04, 15.41], [4.2, 12.16, 15.43], [3.72, 3.36, 16.25], [1.24, 10.44, 16.33], [3.72, 8.55, 16.97], [1.24, 1.51, 17.04], [1.72, 6.83, 17.87], [4.24, 13.95, 17.88], [3.6, 3.79, 17.95], [1.11, 10.84, 17.96], [1.96, 12.27, 18.25], [4.48, 5.27, 18.27], [2.72, 8.19, 18.35], [0.25, 1.13, 18.35], [4.48, 11.1, 18.43], [1.96, 4.1, 18.45], [1.11, 5.53, 18.75], [3.6, 12.59, 18.76], [4.24, 2.42, 18.82], [1.72, 9.55, 18.84], [1.24, 0.75, 19.66], [3.72, 7.83, 19.73], [1.24, 5.94, 20.38], [3.72, 13.02, 20.45], [4.15, 4.22, 21.27], [1.87, 11.33, 21.27], [1.08, 1.2, 21.33], [3.64, 8.21, 21.37], [4.49, 9.64, 21.63], [1.97, 2.68, 21.68], [0.26, 5.52, 21.77], [2.72, 12.69, 21.77], [2.08, 8.51, 21.91], [4.36, 1.47, 21.68], [3.58, 2.89, 22.1], [1.16, 9.99, 22.11], [1.62, 13.9, 22.14], [4.27, 6.92, 22.21], [3.54, 12.47, 23.21], [1.19, 5.04, 23.18], [3.89, 3.15, 23.72], [1.02, 10.64, 23.76], [1.95, 1.43, 24.43], [4.6, 8.47, 24.58], [3.26, 12.92, 24.94], [1.61, 5.46, 24.73], [2.6, 6.8, 24.61], [4.21, 0.41, 24.82], [3.41, 2.21, 25.14], [0.01, 10.05, 24.94], [0.27, 5.85, 25.72], [1.47, 13.18, 25.35], [0.83, 0.7, 25.44], [3.89, 7.28, 25.73], [3.65, 11.09, 25.33], [2.31, 4.13, 25.54], [0.92, 10.03, 26.39], [0.25, 2.34, 26.02], [1.64, 9.42, 44.45], [1.64, 12.62, 44.45], [2.29, 7.49, 43.85], [4.38, 11.02, 43.95], [0.08, 12.67, 43.5], [0.08, 9.37, 43.5], [0.31, 7.49, 43.54], [2.45, 11.02, 43.44], [3.43, 8.84, 42.61], [3.43, 6.14, 42.61], [0.88, 9.65, 41.92], [0.88, 12.38, 41.92], [4.78, 7.49, 41.36], [3.05, 11.02, 41.26], [2.45, 12.76, 41.0], [2.45, 9.28, 41.0], [1.86, 7.49, 40.82], [0.05, 11.02, 40.59], [3.96, 8.83, 39.96], [3.96, 6.15, 39.96], [1.49, 9.69, 39.38], [1.5, 12.35, 39.38], [2.54, 7.49, 38.74], [4.33, 11.02, 38.59], [4.92, 12.78, 38.36], [4.92, 9.25, 38.36], [0.55, 7.49, 38.14], [2.35, 11.02, 37.99], [3.39, 8.82, 37.34], [3.39, 6.16, 37.34], [0.91, 9.69, 36.76], [0.91, 12.35, 36.76], [4.82, 7.49, 36.11], [3.03, 11.02, 35.96], [2.44, 12.78, 35.74], [2.44, 9.25, 35.74], [1.85, 7.49, 35.51], [0.06, 11.02, 35.36], [3.97, 8.82, 34.72], [3.98, 6.15, 34.72], [1.49, 9.69, 34.13], [1.5, 12.35, 34.13], [2.54, 7.49, 33.49], [4.33, 11.02, 33.34], [4.92, 12.78, 33.11], [4.92, 9.25, 33.11], [0.55, 7.49, 32.89], [2.35, 11.02, 32.74], [3.39, 8.82, 32.09], [3.39, 6.16, 32.09], [0.94, 9.69, 31.53], [0.91, 12.36, 31.48], [4.83, 7.48, 30.88], [3.04, 11.04, 30.73], [2.44, 12.78, 30.47], [2.47, 9.27, 30.5], [1.86, 7.5, 30.31], [0.07, 10.96, 30.15], [4.04, 8.86, 29.56], [4.0, 6.12, 29.56], [1.57, 9.68, 28.88], [1.55, 12.38, 28.72], [2.46, 7.59, 28.3], [4.38, 11.01, 28.19], [4.89, 12.79, 27.97], [0.01, 9.22, 27.91], [0.57, 7.52, 27.65], [2.58, 10.91, 27.3], [3.43, 8.82, 26.93], [3.26, 6.2, 27.09], [1.64, 2.36, 44.45], [1.64, 5.56, 44.45], [2.29, 0.43, 43.85], [4.38, 3.96, 43.95], [0.08, 5.61, 43.5], [0.08, 2.31, 43.5], [0.31, 0.43, 43.54], [2.45, 3.96, 43.44], [3.43, 1.78, 42.61], [3.43, 13.2, 42.61], [0.88, 2.6, 41.92], [0.88, 5.32, 41.92], [4.78, 0.43, 41.36], [3.05, 3.96, 41.26], [2.45, 5.7, 41.0], [2.45, 2.22, 41.0], [1.86, 0.43, 40.82], [0.05, 3.96, 40.59], [3.96, 1.77, 39.96], [3.96, 13.21, 39.96], [1.49, 2.63, 39.38], [1.5, 5.29, 39.38], [2.54, 0.43, 38.74], [4.33, 3.96, 38.59], [4.92, 5.72, 38.36], [4.92, 2.19, 38.36], [0.55, 0.43, 38.14], [2.35, 3.96, 37.99], [3.39, 1.76, 37.34], [3.39, 13.22, 37.34], [0.91, 2.63, 36.76], [0.91, 5.29, 36.76], [4.82, 0.43, 36.11], [3.03, 3.96, 35.96], [2.44, 5.72, 35.74], [2.44, 2.19, 35.74], [1.85, 0.43, 35.51], [0.06, 3.96, 35.36], [3.97, 1.76, 34.72], [3.98, 13.21, 34.72], [1.49, 2.63, 34.13], [1.5, 5.29, 34.13], [2.54, 0.43, 33.49], [4.33, 3.96, 33.34], [4.92, 5.72, 33.11], [4.92, 2.19, 33.11], [0.55, 0.43, 32.89], [2.35, 3.96, 32.74], [3.39, 1.76, 32.09], [3.39, 13.22, 32.09], [0.88, 2.59, 31.48], [0.92, 5.28, 31.52], [4.82, 0.47, 30.88], [3.01, 3.94, 30.67], [2.44, 5.73, 30.5], [2.4, 2.19, 30.43], [1.82, 0.41, 30.19], [0.06, 3.98, 30.08], [3.93, 1.75, 29.41], [4.0, 13.25, 29.49], [1.38, 2.65, 28.86], [1.45, 5.32, 28.86], [2.55, 0.35, 28.19], [4.39, 4.02, 27.99], [4.85, 5.85, 27.91], [4.81, 2.2, 27.8], [0.58, 0.39, 27.42], [2.42, 4.01, 27.54], [3.03, 1.94, 26.96], [3.47, 13.01, 26.89]], "largest_force_eV_per_A": 0.052}, "notes_on_the_results": {"warnings": ["Alone, the slab of AlAsO₄ has states deep in its gap, as a face that isn't fully reconstructed does. Its bare levels, the dipole and the work may therefore be far from a real surface's, and so may the line-up where the crystals hardly bond.", "The joined cell has rearranged, moving an atom of O in AlAsO₄ by 1.6 Å, and another search could end elsewhere.", "The crystals have begun to react or mix, and the values include that. These atoms have lost at least half of their shortest bonds to their own crystal, and are bonded to the other: 1 O of AlAsO₄ (from Al to Sc).", "Alone, the slab of AlAsO₄ has rearranged, moving an atom of O by 2.1 Å. Its bare levels are that slab's, and the work is measured against it."]}, "run_times": ["structure search with the learned potential PET-MAD and D3 (248 atoms): 960 s on 16 vCPUs (AMD EPYC).", "r²SCAN+rVV10 potentials and edges of a bulk crystal in our DFT code, 2 runs (18 to 20 atoms): 5 to 13 s each on 16 vCPUs (AMD EPYC, Intel Xeon).", "HSE06 band edges of a bulk crystal in our DFT code, 2 runs (18 to 20 atoms): 11 to 14 s each on 16 vCPUs (AMD EPYC).", "r²SCAN+rVV10 relaxation of a slab in our DFT code, 3 runs (108 to 248 atoms): 189 to 480 s each on 16 vCPUs (AMD EPYC, Intel Xeon).", "r²SCAN+rVV10 single point of a slab in our DFT code, 3 runs (108 to 248 atoms): 68 to 191 s each on 16 vCPUs (AMD EPYC)."]}